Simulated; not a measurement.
{"material": "amorphous Ge₄₀Si₂₀Se₃₁.₂S₈.₈", "family": "chalcogenide glasses", "design": {"Ge": 40, "As": 0, "Sb": 0, "Si": 20, "Ga": 0, "chalcogens": {"Se": 78, "S": 22}}, "nominal_atomic_percent": {"Ge": 40, "Si": 20, "Se": 31.2, "S": 8.8}, "method": "One small cell of this glass, which a learned potential quenched from the melt. r²SCAN-D3 in the DFT code relaxed the atoms without spin, in a cell whose volume the potential had set, and HSE06 was run on the result. A gap lies between a cell's highest filled and lowest empty levels at Γ. The gap without tail states leaves about four orbitals per hundred atoms out of each band. The formation energy is from the elements' crystals, with no correction. The quench is many orders of magnitude faster than any real melt's, and the glass has no hydrogen or pores, so a deposited film may be denser or lighter. This composition may crystallise or unmix when it is really melted. In tests r²SCAN-D3 lowered the potential's resting cells by 20 to 75 meV/atom, so the potential's structures are approximate.", "check_against_measurements": "None of these values has been checked against measurements.", "atoms_in_the_cell": {"Ge": 32, "S": 7, "Se": 25, "Si": 16}, "shows_crystalline_order": false, "formation_energy_ev_per_atom": -0.093, "r2scan_gap_ev": 0.45, "r2scan_gap_without_tail_states_ev": 1.354, "hse06_gap_ev": 0.726, "hse06_gap_without_tail_states_ev": 1.707, "relaxation": {"converged": true, "steps": 8, "energy_change_ev": -1.821, "largest_force_left_ev_per_angstrom": 0.038}, "structure_from_the_learned_potential": {"cubic_cell_side_angstrom": 12.82, "positions_angstrom": {"Ge": [[7.597, 7.892, 0.035], [6.529, 2.603, 12.764], [3.583, 2.371, 10.19], [2.297, 6.632, 7.859], [1.95, 3.513, 4.112], [9.17, 7.734, 2.058], [8.976, 11.377, 0.749], [2.188, 6.723, 12.255], [5.802, 11.388, 3.046], [8.951, 1.986, 0.05], [7.318, 0.413, 3.744], [5.102, 2.605, 1.988], [6.445, 11.332, 0.664], [4.826, 0.258, 9.765], [10.946, 1.27, 3.543], [1.657, 4.426, 0.502], [4.377, 4.673, 6.121], [6.218, 0.333, 11.797], [4.945, 8.86, 10.264], [4.134, 7.749, 0.707], [1.756, 4.314, 6.749], [3.89, 10.842, 9.079], [12.282, 11.132, 3.893], [5.704, 0.37, 7.414], [2.355, 2.108, 12.344], [6.165, 2.536, 4.31], [12.111, 3.464, 6.478], [2.049, 0.871, 3.473], [9.094, 0.663, 2.099], [8.652, 8.359, 7.418], [8.663, 12.379, 5.689], [3.452, 6.75, 10.093]], "S": [[12.026, 6.803, 9.626], [9.426, 4.627, 4.251], [9.386, 10.03, 2.923], [7.719, 6.408, 6.595], [7.121, 8.456, 9.296], [10.803, 9.715, 8.77], [0.396, 3.51, 9.815]], "Se": [[11.041, 3.047, 12.29], [10.909, 0.771, 9.148], [0.291, 8.135, 2.497], [2.061, 10.362, 0.49], [7.977, 1.034, 7.42], [3.51, 0.765, 1.367], [6.089, 5.944, 0.586], [11.46, 9.297, 12.305], [3.46, 4.462, 2.283], [4.42, 1.34, 5.544], [0.814, 0.376, 11.629], [8.594, 0.159, 11.24], [5.696, 3.912, 8.085], [11.14, 7.421, 5.863], [4.299, 7.063, 6.609], [1.242, 8.788, 7.432], [1.409, 0.557, 7.588], [5.53, 10.777, 6.871], [3.919, 8.286, 3.057], [7.144, 7.527, 3.42], [10.276, 4.272, 7.77], [0.018, 4.518, 2.956], [12.729, 0.314, 2.21], [1.971, 11.054, 4.389], [8.354, 5.156, 10.389]], "Si": [[8.458, 7.433, 10.676], [5.687, 9.295, 12.535], [10.681, 8.281, 10.409], [2.098, 9.559, 2.644], [4.6, 4.575, 9.994], [11.263, 3.529, 4.25], [6.4, 4.631, 11.507], [12.045, 1.134, 7.169], [11.037, 12.643, 5.461], [0.691, 8.499, 0.241], [11.984, 8.098, 7.915], [7.682, 10.229, 6.129], [1.891, 2.615, 8.51], [9.618, 5.671, 6.132], [7.437, 9.725, 3.84], [12.193, 1.85, 10.713]]}}, "structure_relaxed_by_dft": {"cubic_cell_side_angstrom": 12.82, "positions_angstrom": {"Ge": [[7.556, 8.092, 0.091], [6.545, 2.695, 0.012], [3.65, 2.414, 10.113], [2.438, 6.568, 7.653], [1.855, 3.467, 4.022], [9.069, 7.631, 2.127], [8.678, 11.338, 1.111], [2.307, 6.567, 12.155], [5.626, 11.458, 3.077], [8.958, 1.929, 0.055], [7.359, 0.463, 3.768], [5.084, 2.738, 2.146], [6.112, 11.399, 0.657], [4.752, 0.216, 9.75], [11.017, 1.26, 3.691], [1.49, 4.417, 0.519], [4.72, 4.668, 6.099], [6.232, 0.428, 11.784], [4.881, 8.873, 10.062], [4.095, 7.811, 0.603], [1.747, 4.284, 6.59], [3.757, 10.783, 8.751], [12.229, 11.156, 3.61], [5.82, 0.494, 7.516], [2.45, 2.334, 12.275], [6.213, 2.642, 4.504], [12.135, 3.421, 6.615], [2.25, 0.807, 3.558], [9.181, 0.719, 2.187], [8.573, 8.353, 7.453], [8.693, 12.285, 5.684], [3.515, 6.682, 9.94]], "S": [[11.858, 6.677, 9.561], [9.409, 4.598, 4.323], [9.196, 9.94, 2.959], [7.698, 6.373, 6.653], [7.132, 8.715, 9.345], [11.117, 9.768, 8.853], [0.448, 3.579, 9.772]], "Se": [[10.964, 3.155, 12.242], [11.028, 0.729, 9.216], [0.249, 7.905, 2.329], [2.037, 10.196, 0.427], [8.121, 0.936, 7.478], [3.549, 1.004, 1.299], [6.108, 6.095, 0.567], [11.298, 8.83, 12.448], [3.37, 4.583, 2.333], [4.477, 1.395, 5.728], [0.914, 0.557, 11.673], [8.536, 0.375, 11.108], [5.954, 3.893, 8.083], [11.221, 7.289, 5.892], [4.45, 7.13, 6.551], [1.314, 8.681, 7.428], [1.53, 0.585, 7.498], [5.414, 10.955, 6.696], [3.923, 8.148, 2.984], [7.023, 7.405, 3.548], [10.233, 4.166, 7.812], [12.732, 4.643, 3.108], [0.068, 0.581, 2.33], [1.775, 10.683, 4.359], [8.444, 5.304, 10.599]], "Si": [[8.382, 7.598, 10.711], [5.586, 9.336, 12.368], [10.662, 8.269, 10.333], [2.022, 9.313, 2.603], [4.758, 4.554, 9.91], [11.271, 3.541, 4.385], [6.419, 4.733, 11.535], [12.122, 1.074, 7.222], [11.131, 12.502, 5.519], [0.706, 8.301, 0.107], [12.035, 8.046, 7.928], [7.543, 10.169, 6.079], [1.964, 2.664, 8.439], [9.598, 5.618, 6.218], [7.17, 9.644, 3.81], [12.233, 1.955, 10.719]]}}, "run_times": ["a learned potential's quench at 0.5 K/ps in LAMMPS, 4 melts to a run, 4 runs (400 to 401 atoms): 5,323 to 5,681 s each on 4 vCPUs (Intel Xeon).", "a learned potential's quench of 6 small cells in LAMMPS (80 atoms): 245 s on 4 vCPUs (AMD EPYC).", "r²SCAN-D3 relaxation, 6 runs (80 atoms): 57 to 223 s each on 16 vCPUs (AMD EPYC, Intel Xeon).", "r²SCAN-D3 single point, 6 runs (80 atoms): 8 to 14 s each on 16 vCPUs (AMD EPYC).", "HSE06 single point, 6 runs (80 atoms): 30 to 41 s each on 16 vCPUs (AMD EPYC, Intel Xeon)."]}